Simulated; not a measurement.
{"reaction": "WCl5 + Al(N(CH3)2)3 → W(N(CH3)2)Cl4 + Al(N(CH3)2)2Cl", "what": "Exchange of ligands in the gas: Cl on W changes places with N(CH3)2 on the Al of Al(N(CH3)2)3.", "about": "One reaction of two uncharged molecules in the gas. The first is a precursor for atomic layer or chemical vapour deposition, a fragment of one or the product of its earlier exchanges, and the other a co-reactant, etchant, by-product or radical that it may meet. Such reactions run where doses overlap, and are only analogues of those on a surface. The reaction was listed by rule, so the same pair may react faster in another way, and its molecules may never have been made. Each is taken as a monomer, though some, such as BH3 and many of Al's, dimerise. Formulas show which atoms are joined, and no multiple bonds.", "method": {"program": "PySCF 2.15.1, in Gaussian basis sets with density fitting. Elements beyond Kr have scalar-relativistic core potentials, and lighter ones no relativity.", "search": "The learned potential OrbMol-v2 searched each molecule's shapes, conformers and spins. It sought the path from random guesses with the bonds half made, and by drawing the free molecules together, and followed each saddle down on both sides. Isomers of one complex are taken to interconvert freely.", "structures": "The lowest few forms of each molecule and the lowest path's saddles were relaxed in ωB97X-D3(BJ), in def2-TZVP with def2-SVP on C and H. So were that path's intermediates, and the reactants' complex and the deepest one where the potential binds them by over 34 kJ/mol, in one whole spin. That functional also gave the harmonic vibrations (by finite differences), the dipoles, the Mayer bond orders and the Hirshfeld charges, whose free atoms are spherical, spin-restricted Hartree–Fock ones. A structure that is marked as repeated is ωB97X-V's instead, as are its vibrations.", "energies": "Single points on those structures in def2-TZVPD, with no counterpoise correction. ωB97M-V is the main method, and each molecule has the spin that is lowest in it. Open shells are unrestricted, and so is a singlet saddle, pair's complex or molecule with a partly filled d shell, where ωB97X-D3(BJ) finds that lower. Those states were tested for stability only in that functional, from which the others start. The d⁰ molecules of Cr, Ru and Os were tested too, unless a doubt says otherwise, but are taken as open shells only where all four functionals prefer that by 8 kJ/mol or more, since exact exchange favours it. Other singlet molecules are restricted and untested. r²SCAN has no exact exchange, and usually puts barriers too low. Spin–orbit coupling is left out, but for the levels of free O, OH and halogen atoms, which are from separate first-order PBE0 runs in our DFT code.", "thermal_terms": "Ideal gases at 1 bar, of rigid rotors with unscaled harmonic vibrations, each in one conformer. The entropy of modes under about 100 cm⁻¹ is damped by Grimme's formula. All the methods share these terms.", "rates": "Transition-state theory from the free reactants over each saddle, with Eckart's tunnelling. That is in series with their meeting, as hard spheres 5 Å across, and with the products' parting, by detailed balance with such a meeting (or for a single product, with its falling apart at kT/h). They're forward rates, in the limit of high pressure, with any complex in a steady state. An error of 10 kJ/mol changes one eightfold at 300 °C. The shared entropies' error can be tenfold too, and isn't in the spread."}, "known_errors": ["Against measurements on small molecules, ωB97M-V missed three of our five marks. Its reaction enthalpies are off by 7 kJ/mol on average (8%) in 27 cases with no transition metal, which passed, and by 20 (24%) in 14 with one, which missed. Its 16 rates of abstraction are off threefold on average, which passed. Its 12 other rates are off twentyfold, and their changes between like cases by 106%, which missed. The worst are its only two of transition metals: Ti(NMe2)4 with NH3 is ten million times too slow, for no known reason, and Fe(CO)4 with H2, which changes spin, 20,000 times too fast. Its 20 activation energies are off by 7 kJ/mol (42%), which missed. In that order CCSD(T), which lacks that Ti case, is off by 6%, 16%, elevenfold, eightfold and 21%. Four more cases have no calculated rate. Nearly all the rates are of silanes and germanes, and none is of Mo, W, Ru, Rh or Ir, nor of an exchange between centres, a silylation, an addition to an oxo or a transfer of O.", "In 47 random cases with a rate, most of them small, a separate search from other random starts gave one over ten times higher in 1 (2%), by 300,000 times, and over ten times lower in 2.", "DFT refines only the potential's lowest saddle for a stage, unless that fails. "], "molecules": {"WCl5": {"spin": "doublet", "reacting_bonds": ["W–Cl 2.30 Å, order 1.10"], "charges_e": ["W +0.51"], "dipole_D": 0.77, "symmetry_number": 6}, "Al(N(CH3)2)3": {"spin": "singlet", "reacting_bonds": ["Al–N 1.78 Å, order 1.11"], "charges_e": ["Al +0.58"], "dipole_D": 0.0, "symmetry_number": 6}, "W(N(CH3)2)Cl4": {"spin": "doublet", "reacting_bonds": ["W–N 1.86 Å, order 1.46"], "charges_e": ["W +0.56"], "dipole_D": 4.6, "symmetry_number": 2}, "Al(N(CH3)2)2Cl": {"spin": "singlet", "reacting_bonds": ["Al–Cl 2.10 Å, order 1.13"], "charges_e": ["Al +0.57"], "dipole_D": 2.26, "symmetry_number": 2}}, "reaction_enthalpy_at_298_K_kJ_mol": {"ωB97M-V": -112.0, "PW6B95-D3(BJ)": -108.8, "PBE0-D3(BJ)": -111.9, "r²SCAN-D4": -110.8, "range": "3.2 kJ/mol, 3% of their mean size", "signs": "agree"}, "of_which_zero_point_kJ_mol": 1.6, "reaction_entropy_at_298_K_J_mol_K": 27.5, "ωB97M-V_reaction_free_energy_at_1_bar_kJ_mol": {"100 °C": -122.0, "200 °C": -124.2, "300 °C": -126.4, "400 °C": -128.6}, "paths": [{"whole_spin": "doublet", "tries": 232, "path": "The lowest found. A lower one may exist.", "stages": [{"no_barrier": "On the potential the free reactants can fall together into an intermediate with both the old and the new bonds with no barrier. ωB97X-D3(BJ) single points at 26 places on that approach, from +6 to -200 kJ/mol over those molecules in their lowest spins, show none over 4 kJ/mol, though one between two of them wouldn't show, and that functional and basis tend to bind more than ωB97M-V does."}, {"saddle_between": "an intermediate with both the old and the new bonds and the products' complex, by descents in DFT", "imaginary_mode_cm-1": "52i", "enthalpy_over_the_free_reactants_at_298_K_kJ_mol": {"ωB97M-V": -119.1, "PW6B95-D3(BJ)": -126.7, "PBE0-D3(BJ)": -116.6, "r²SCAN-D4": -116.0, "range": "10.7 kJ/mol, 9% of their mean size", "signs": "agree"}, "of_which_zero_point_kJ_mol": 9.8, "entropy_at_298_K_J_mol_K": -213.8, "parting": ["W–Cl 3.33 Å, order 0.19", "Al–N 2.11 Å, order 0.42"], "forming": ["W–N 2.02 Å, order 0.90", "Al–Cl 2.14 Å, order 1.02"], "charge_on_the_first_reactants_atoms_e": -0.04, "spin_on_them": 0.96, "structure_Å": "W 0.00 0.00 0.00; Cl -2.53 -0.68 -2.05; Cl 0.92 -1.78 1.15; Cl 0.85 -0.85 -1.89; Cl 1.21 1.31 1.36; Cl -0.58 1.93 -1.12; Al -2.80 -1.66 -0.16; C -1.09 -3.71 -1.19; H -1.21 -3.09 -2.09; H -1.47 -4.72 -1.42; H -0.01 -3.80 -0.98; N -1.80 -3.13 -0.06; C -1.69 -4.00 1.10; H -2.13 -5.00 0.91; H -2.22 -3.58 1.97; H -0.64 -4.15 1.40; C -5.04 -2.55 1.38; H -5.38 -2.10 2.34; H -4.32 -3.34 1.63; H -5.92 -3.05 0.94; N -4.47 -1.57 0.48; C -5.45 -0.60 0.05; H -6.33 -1.09 -0.42; H -5.84 0.01 0.89; H -5.03 0.08 -0.70; C -1.77 -0.71 2.33; H -1.28 0.01 3.01; H -2.81 -0.86 2.64; H -1.23 -1.66 2.38; N -1.78 -0.18 0.94; C -2.66 1.03 0.93; H -2.91 1.31 -0.10; H -2.17 1.87 1.43; H -3.59 0.77 1.47"}]}], "rates": {"°C": [100, 200, 300, 400], "log10_rate_constant_cm3_per_molecule_and_s": {"ωB97M-V": [-9.7, -9.6, -9.6, -9.6], "PW6B95-D3(BJ)": [-9.7, -9.6, -9.6, -9.6], "PBE0-D3(BJ)": [-9.7, -9.6, -9.6, -9.6], "r²SCAN-D4": [-9.7, -9.6, -9.6, -9.6], "range": [0.0, 0.0, 0.0, 0.0]}, "ωB97M-V_log10_chance_per_collision": [0.0, 0.0, 0.0, 0.0], "ωB97M-V_limited_at_300_°C_by": "the reactants' meeting, so this is only a ceiling, and the need to line up can make the real rate far lower", "ωB97M-V_tunnelling_factor_at_the_highest_saddle": [1.0, 1.0, 1.0, 1.0]}, "doubts": ["An open 5d shell has strong spin–orbit coupling, which is left out, and can move these energies by tens of kJ/mol.", "Some of these results are doubtful; see the notes after them."], "notes_on_the_results": {"doubts": ["Its highest saddle lies below the free reactants in electronic energy, where transition-state theory overstates the rate."]}, "run_times": ["search over shapes, conformers and spins, with the learned potential OrbMol-v2, 3 runs (6 to 20 atoms): 28 to 57 s each on 4 vCPUs (AMD EPYC).", "ωB97X-D3(BJ) relaxations and vibrations, and single points in four functionals, in PySCF, 2 runs (6 to 28 atoms): 1,302 to 1,793 s each on 16 vCPUs (AMD EPYC).", "search over shapes, conformers and spins, with the learned potential OrbMol-v2 (28 atoms): 123 s on 16 vCPUs (AMD EPYC).", "ωB97X-D3(BJ) relaxations and vibrations, and single points in four functionals, in PySCF, 2 runs (14 to 20 atoms): 1,005 to 3,327 s each on 8 vCPUs (AMD EPYC).", "search for a reaction's path, with the learned potential OrbMol-v2, 2 runs (34 atoms): 1,916 to 1,930 s each on 16 vCPUs (AMD EPYC).", "ωB97X-D3(BJ) single points along a path, in PySCF (34 atoms): 16,381 s on 32 vCPUs (AMD EPYC).", "ωB97X-D3(BJ) saddle search and vibrations, and single points in four functionals, in PySCF (34 atoms): 35,139 s on 32 vCPUs (AMD EPYC).", "ωB97X-D3(BJ) relaxation of a complex, its vibrations, and single points in four functionals, in PySCF, 3 runs (34 atoms): 18,607 to 31,067 s each on 32 vCPUs (AMD EPYC, Intel Xeon).", "ωB97X-V relaxation of a complex, its vibrations, and single points in four functionals, in PySCF, 3 runs (34 atoms): 25,272 to 27,599 s each on 32 vCPUs (AMD EPYC, Intel Xeon)."]}